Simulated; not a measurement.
{"material": "amorphous As₂₉Si₁₈S₅₃", "family": "chalcogenide glasses", "design": {"Ge": 0, "As": 29, "Sb": 0, "Si": 18, "Ga": 0, "chalcogens": {"S": 100}}, "nominal_atomic_percent": {"As": 29, "Si": 18, "S": 53.0}, "method": "One small cell of this glass, which a learned potential quenched from the melt. r²SCAN-D3 in the DFT code relaxed the atoms without spin, in a cell whose volume the potential had set, and HSE06 was run on the result. A gap lies between a cell's highest filled and lowest empty levels at Γ. The gap without tail states leaves about four orbitals per hundred atoms out of each band. The formation energy is from the elements' crystals, with no correction. The quench is many orders of magnitude faster than any real melt's, and the glass has no hydrogen or pores, so a deposited film may be denser or lighter. This composition may crystallise or unmix when it is really melted. In tests r²SCAN-D3 lowered the potential's resting cells by 20 to 75 meV/atom, so the potential's structures are approximate.", "check_against_measurements": "None of these values has been checked against measurements.", "atoms_in_the_cell": {"As": 24, "S": 44, "Si": 15}, "shows_crystalline_order": false, "formation_energy_ev_per_atom": -0.356, "r2scan_gap_ev": 1.523, "r2scan_gap_without_tail_states_ev": 2.363, "hse06_gap_ev": 2.053, "hse06_gap_without_tail_states_ev": 2.921, "relaxation": {"converged": true, "steps": 13, "energy_change_ev": -1.289, "largest_force_left_ev_per_angstrom": 0.036}, "structure_from_the_learned_potential": {"cubic_cell_side_angstrom": 13.508, "positions_angstrom": {"As": [[10.961, 6.122, 10.078], [5.649, 4.12, 12.312], [6.811, 1.83, 7.253], [6.509, 11.122, 10.491], [10.369, 0.955, 7.546], [8.4, 12.319, 2.51], [7.172, 8.284, 7.364], [5.965, 12.856, 2.05], [5.578, 10.132, 6.879], [8.443, 1.325, 9.098], [11.113, 8.5, 10.661], [13.402, 6.472, 3.439], [4.267, 2.128, 9.672], [8.878, 8.774, 11.701], [7.004, 11.695, 8.106], [5.384, 0.133, 8.302], [5.714, 8.751, 10.241], [3.752, 7.066, 7.686], [9.393, 9.6, 0.588], [13.434, 5.603, 9.939], [1.076, 7.817, 10.439], [1.549, 5.162, 4.787], [3.107, 6.698, 11.403], [3.991, 9.398, 8.588]], "S": [[5.491, 3.421, 8.314], [5.259, 12.292, 4.129], [0.374, 5.775, 6.676], [0.567, 12.719, 7.29], [8.997, 0.994, 2.208], [0.644, 8.196, 12.625], [11.427, 8.299, 6.262], [0.862, 0.87, 1.981], [5.764, 6.629, 6.757], [1.129, 9.12, 5.751], [3.823, 2.245, 3.317], [10.756, 12.261, 7.965], [11.166, 6.552, 0.33], [6.976, 2.281, 12.078], [8.833, 11.785, 0.374], [10.766, 2.835, 4.593], [2.143, 11.092, 3.059], [1.325, 7.84, 2.369], [4.232, 5.917, 9.602], [5.244, 10.859, 1.235], [10.211, 3.454, 12.719], [12.967, 11.786, 10.56], [0.843, 1.305, 11.878], [3.788, 13.204, 6.796], [4.231, 8.79, 3.981], [8.731, 10.782, 10.72], [12.08, 1.484, 9.103], [2.089, 4.039, 1.229], [4.187, 8.652, 11.913], [2.251, 2.123, 8.6], [1.848, 12.046, 13.181], [8.465, 0.26, 5.54], [9.376, 5.399, 6.699], [8.256, 8.589, 5.369], [9.99, 6.183, 3.618], [5.678, 4.198, 1.081], [11.619, 9.949, 0.413], [9.047, 3.476, 9.458], [13.391, 4.627, 11.99], [0.566, 3.139, 4.431], [7.622, 3.499, 4.202], [2.797, 12.369, 9.949], [3.943, 1.35, 13.459], [7.436, 5.503, 11.865]], "Si": [[12.568, 12.966, 8.813], [1.78, 2.608, 2.804], [2.268, 0.03, 8.228], [12.055, 8.211, 12.813], [9.428, 4.473, 4.774], [9.785, 7.128, 5.518], [11.357, 5.186, 12.228], [4.246, 10.746, 3.107], [13.276, 7.486, 5.588], [1.193, 12.781, 11.298], [3.961, 3.008, 1.329], [2.118, 9.12, 3.854], [8.927, 1.786, 4.189], [8.458, 3.688, 11.496], [1.902, 0.625, 0.121]]}}, "structure_relaxed_by_dft": {"cubic_cell_side_angstrom": 13.508, "positions_angstrom": {"As": [[10.937, 6.383, 10.079], [5.702, 3.804, 12.206], [6.897, 2.058, 7.121], [6.195, 11.205, 10.73], [10.461, 1.015, 7.452], [8.649, 12.423, 2.471], [7.195, 8.237, 7.435], [6.186, 12.816, 2.411], [5.487, 10.029, 7.025], [8.494, 1.374, 8.95], [10.986, 8.766, 10.702], [0.044, 6.214, 3.232], [4.376, 1.787, 9.633], [8.78, 8.904, 11.821], [6.74, 11.695, 8.351], [5.377, 0.206, 7.879], [5.515, 8.816, 10.328], [3.716, 6.95, 7.816], [9.379, 9.851, 0.646], [13.391, 5.81, 9.96], [1.039, 8.001, 10.416], [1.481, 4.98, 4.929], [2.927, 6.79, 11.526], [3.804, 9.319, 8.634]], "S": [[5.537, 3.377, 8.625], [5.71, 11.787, 4.396], [13.333, 5.509, 6.418], [0.457, 12.757, 7.305], [9.094, 1.129, 2.13], [0.631, 8.557, 12.575], [11.447, 8.487, 5.783], [1.091, 0.596, 2.068], [5.708, 6.603, 6.845], [1.313, 8.638, 5.681], [3.98, 2.233, 3.446], [10.733, 12.285, 7.924], [11.162, 6.824, 0.284], [7.224, 2.098, 12.031], [8.745, 11.962, 0.235], [10.644, 3.001, 4.607], [2.39, 10.942, 3.259], [1.34, 7.742, 2.243], [4.054, 5.875, 9.844], [5.418, 10.942, 1.329], [10.192, 3.681, 12.806], [12.939, 11.923, 10.653], [1.023, 1.32, 11.996], [3.66, 13.093, 6.607], [4.392, 8.467, 3.819], [8.448, 10.792, 10.659], [11.989, 1.529, 9.175], [2.142, 3.829, 1.311], [4.198, 8.6, 12.145], [2.342, 2.058, 8.597], [1.972, 11.923, 13.129], [8.272, 0.391, 5.421], [9.328, 5.626, 6.591], [8.102, 8.73, 5.395], [9.791, 6.32, 3.456], [5.714, 4.119, 0.981], [11.639, 10.19, 0.519], [9.09, 3.516, 9.393], [13.373, 4.781, 11.982], [0.643, 2.89, 4.488], [7.522, 3.639, 4.101], [2.829, 12.426, 9.924], [4.114, 1.16, 0.116], [7.263, 5.376, 11.729]], "Si": [[12.485, 13.019, 8.866], [1.91, 2.394, 2.89], [2.224, 13.499, 8.159], [12.03, 8.529, 12.795], [9.303, 4.632, 4.681], [9.698, 7.313, 5.339], [11.343, 5.394, 12.211], [4.497, 10.513, 3.202], [13.16, 7.312, 5.277], [1.247, 12.809, 11.338], [4.074, 2.881, 1.413], [2.283, 8.882, 3.777], [8.839, 1.91, 4.101], [8.533, 3.676, 11.459], [2.062, 0.485, 0.168]]}}, "run_times": ["a learned potential's quench at 0.5 K/ps in LAMMPS, 4 melts to a run, 4 runs (400 atoms): 4,382 to 4,534 s each on 4 vCPUs (Intel Xeon).", "a learned potential's quench of 6 small cells in LAMMPS (83 atoms): 241 s on 4 vCPUs (AMD EPYC).", "r²SCAN-D3 relaxation, 6 runs (81 to 83 atoms): 46 to 438 s each on 16 vCPUs (AMD EPYC, Intel Xeon).", "r²SCAN-D3 single point, 6 runs (81 to 83 atoms): 8 to 34 s each on 16 vCPUs (AMD EPYC, Intel Xeon).", "HSE06 single point, 6 runs (81 to 83 atoms): 20 to 35 s each on 16 vCPUs (AMD EPYC)."]}